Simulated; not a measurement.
{"formula": "Fr2KTlBr6", "space_group": "Fm-3m", "property": "Bader charges", "method": {"name": "r²SCAN+rVV10, with Bader's analysis of the density", "program": "our DFT code", "known_error": "In our tests on over 100 crystals, our DFT code's and VASP's mean charges of an element differed by 0.01 e in the median, and by about 0.3 e at most, in perchlorates, where our DFT code's match a calculation with all the electrons."}, "notes": ["A Bader charge is not an oxidation state: in a salt it's usually smaller, and in an alloy it also counts how the atoms share the space.", "Our own script averages the atoms' charges, and gives any maximum of the density on a bond between two like atoms of a non-metal or metalloid to those atoms.", "The values leave out spin–orbit coupling.", "The remaining notes are on the crystal's structure and ground state.", "Nearly all the compounds of Fr from which the hull is built are copies of like elements' compounds, so a missing competing phase is likelier than usual.", "The gap of a halide in r²SCAN+rVV10 is typically 25 to 35% too narrow, by our tests."], "structure": {"cell": {"a": 11.584}, "sites": [["Fr", "8c", 0.25, 0.25, 0.25], ["K", "4a", 0, 0, 0], ["Tl", "4b", 0.5, 0.5, 0.5], ["Br", "24e", 0.264, 0, 0]], "relaxed_in": "r²SCAN+rVV10", "starting_structure": "a guess, made by putting other elements into another crystal's structure, with its cell estimated from like compounds, by learned potentials and a fit to DFT's volumes"}, "values": {"mean_charges_e": {"Fr": 0.88, "K": 0.82, "Tl": 1.2, "Br": -0.63}, "mean_basin_volumes_Å3": {"Fr": 47.9, "K": 19.3, "Tl": 18.7, "Br": 42.1}}, "ground_state": {"method": "r²SCAN+rVV10", "program": "our DFT code", "energy_above_hull_meV_per_atom": 21, "magnetic_order": "none"}, "run_times": {"this_property": ["Our DFT code, r²SCAN+rVV10 single point with Bader charges (10 atoms, 5×5×5 k-mesh): 53 s on 4 vCPUs (Intel Xeon)."]}}